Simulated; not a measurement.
{"series": "Pairs of Al on a site of Y with a defect on a site of O in bixbyite Y2O3, at the charge +1", "what_changes": "the partner", "about": "These values are gathered from the members' own records, and the series may have further members that aren't given here. A pair of members is compared in the methods that have both. The methods disagree on it if two put it in opposite orders, each by more than any stated margin, and it's otherwise too close to tell if one is within that margin. Signs are counted likewise. A percentage is null where the mean size is within the margin. Agreement between methods doesn't show that they're right.", "quantities": [{"quantity": "the relaxation volume with the Fermi level tied to the conduction band's edge, in Å³", "methods_and_checks": ["Plane-wave PAW DFT, from supercells' stresses, with each method on its own lattice. Against measurements, and as a share of their mean size, HSE06 missed the volumes of 12 dopants in Si, Ge, GaAs and diamond by 20% on average, the pressure shifts of 16 levels in Si, Ge, GaAs and InP by 19%, and the traceless dipoles of 6 defects in Si and diamond by 26%, with every clear sign right. Most of those levels' shifts are largely the band's own. No other host was checked, and so no oxide or nitride."], "members": [{"member": "F on a site of O", "HSE06": -8.1, "DD-r²SCAN": -8.6, "r²SCAN": -8.7}, {"member": "a vacancy of O", "HSE06": -9.4, "DD-r²SCAN": -9.8, "r²SCAN": -10.0}], "agreement": {"margin": 0.7, "all methods": {"on_each_member's_sign": {"agree": 2, "disagree": 0}, "on_each_pair's_order": {"agree": 1, "disagree": 0}}, "DD-r²SCAN against HSE06": {"on_each_member's_sign": {"agree": 2, "disagree": 0}, "on_each_pair's_order": {"agree": 1, "disagree": 0}, "mean_difference": -0.45, "mean_absolute_difference_as_percent_of_the_mean_size": 5.1, "mean_absolute_difference_in_changes_between_members_as_percent_of_their_mean_size": 7.7}, "r²SCAN against HSE06": {"on_each_member's_sign": {"agree": 2, "disagree": 0}, "on_each_pair's_order": {"agree": 1, "disagree": 0}, "mean_difference": -0.6, "mean_absolute_difference_as_percent_of_the_mean_size": 6.9, "mean_absolute_difference_in_changes_between_members_as_percent_of_their_mean_size": 0.0}}}]}